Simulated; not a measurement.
{"material": "F-43m InP(100) on P-42₁m BaTe₃(001)", "family": "junctions of semiconductors and insulators", "design": {"substrate": "BaTe3", "film": "InP", "fit": 1}, "method": "One abrupt interface between two stoichiometric slabs in vacuum, at 0 K, with the film strained to the substrate. Indices are on the axes of each space group's standard setting. Each crystal was relaxed beforehand in r²SCAN+rVV10 in VASP. The learned potential PET-MAD ranked its faces and endings, and with D3 chose the arrangement, and but for magnetic metals and some other magnets set the film's thinning and inner displacements and each slab's far face, which DFT holds as they are. r²SCAN+rVV10 in our DFT code (PAW, 480 eV, dipole correction) relaxed up to 6 Å on each side of the interface, and the same atoms of each slab alone, for up to three pairs of endings. The values are those of the pair with the highest work of separation less the cost of its two cuts, which is the potential's less what the bare slabs gain in DFT. That pair's bare film is then compared, by its shape, with a table, made once beforehand, of the substrates that this library's calculations relaxed for the same cut of its face. Here the most like of them lies clearly above the lowest in a cell that tiles this one, of those with no more paired anions. So the film is also started from that lowest slab, strained to fit, and relaxed and run in the same way as the search's. It ends 0.42 J/m² lower, so the work of separation, the film's bare levels and the dipole are that film's. The field that carries the film's band edges to the interface in the joined cell is still fitted with the search's own film. Band edges are those of the unstrained bulk crystals in HSE06, plus any spin–orbit shift, lined up by the atoms' potentials in each slab's middle, and followed to the interface along any field there. The spin–orbit shifts of BaTe₃ and InP are from r²SCAN in VASP.", "check_against_measurements": {"summary": "The valence offsets were compared with published measurements on 103 pairs, whatever face was measured, and the conduction offsets on 40, many of them derived from measured gaps. They were 0.91 and 0.93 eV off (root mean square). Half of the valence offsets were within 0.38 eV, but 19 missed by over 1 eV, and the worst by 3.9 eV. Sorted afterwards, those with a face that is said to be made neutral by a partly filled plane, or with a warning of a field, did no better than predicting no change, and those with a gap of over 6 eV were about 1.2 eV off. The work and the dipole are unchecked. About a fifth of the library was added after this comparison: most of its magnets, ordered alloys and semimetals, every crystal of over 24 atoms, and those with Pr, Nd or a noble gas.", "properties": {"valence offset": {"bar": "missed, with a mean error in a change of 0.92 eV, against a bar of 0.35 and 1.76 for predicting no change", "least_change_taken_as_resolved": "0.95 eV"}, "conduction offset": {"bar": "missed, with a mean error in a change of 0.70 eV, against a bar of 0.35 and 1.42 for predicting no change", "least_change_taken_as_resolved": "0.95 eV"}}}, "known_limit": "Our DFT code often warns that a k-mesh, which is shifted off Γ, lacks the crystal's symmetry. For 107 bulk crystals with that warning, the HSE06 gaps were within 0.1 eV of VASP's. Its effect on the slabs is untested.", "warnings": ["Nothing tests how far the two crystals would react in time, or whether this interface could be grown. Other faces, endings or oxygen contents can give very different values."], "caution": "Some of these results are doubtful; see the notes after them.", "substrate": {"formula": "BaTe3", "space_group": "P-42_1m", "lattice_lengths_A": [7.971, 7.971, 4.426], "face": "(001)", "cells_in_the_ending": 1, "outer_planes_before_relaxing": "Te₂, Te at 1.7 Å, Ba₂ at 2.2 Å, Te at 2.7 Å (the cut goes through a plane of Te₄, and leaves it partly filled, with Te₂)", "on_the_relaxed_bare_face": "each element's outermost atom lies at a depth of 0.0 Å for Te and 2.0 Å for Ba", "hse06_gap_eV": 1.37, "r2scan_rvv10_gap_without_spin_orbit_coupling_eV": 1.07, "spin_orbit_coupling_included": true, "bare_ionisation_energy_eV": 6.11, "bare_electron_affinity_eV": 4.73}, "film": {"formula": "InP", "space_group": "F-43m", "lattice_lengths_A": [5.886, 5.886, 5.886], "face": "(100)", "cells_in_the_ending": 2, "outer_planes_before_relaxing": "P, In₂ at 1.5 Å, P₂ at 2.9 Å", "on_the_relaxed_bare_face": "each element's outermost atom lies at a depth of 0.0 Å for P and 1.2 Å for In", "note": "The lattice lengths are the unstrained crystal's, and the bare levels the strained film's.", "hse06_gap_eV": 1.38, "r2scan_rvv10_gap_without_spin_orbit_coupling_eV": 1.06, "spin_orbit_coupling_included": true, "bare_ionisation_energy_eV": 5.65, "bare_electron_affinity_eV": 4.27}, "fit": "4 cells of InP(100) on 1 of BaTe₃(001), with [01-1] along [100], in 63.5 Å² and 104 atoms; the film is strained by −4.2% and −4.2% in the plane and +4.8% along its normal", "values": {"valence_offset_eV": 0.06, "conduction_offset_eV": 0.06, "work_of_separation_J_per_m2": null, "shortest_distance_across_A": 2.49, "interface_dipole_eV": -0.4, "alignment": "between types I and II, as the two valence edges are nearly level"}, "standard_errors": {}, "definitions": {"valence_offset_eV": "The film's valence edge less the substrate's.", "conduction_offset_eV": "The film's conduction edge less the substrate's.", "work_of_separation_J_per_m2": "The energy to part the interface into two relaxed slabs, with the film still strained.", "shortest_distance_across_A": "The shortest distance between an atom of the substrate and one of the film.", "interface_dipole_eV": "How far joining raises the film's levels against the substrate's, from where a common vacuum level puts them."}, "search": ["BaTe₃ ends, before relaxing and in one cell of its face, in Te₂, Te at 1.7 Å, Ba₂ at 2.2 Å, Te at 2.7 Å (the cut goes through a plane of Te₄, and leaves it partly filled, with Te₂)", "InP(100) is made neutral by a partly filled outer plane, and ends, before relaxing and in 2 cells of its face, in P, In₂ at 1.5 Å, P₂ at 2.9 Å"], "other_endings": null, "bonding": "shortest distance across 2.49 Å (P–Te, the film's atom first); contacts within 1.17 times their covalent radii and 0.7 Å of both atoms' shortest: P–Te 3.1 per nm² at 2.49–2.54 Å, In–Te 6.3 per nm² at 2.75–2.95 Å, P–Ba 1.6 per nm² at 3.19 Å", "structure": {"cell_A": [[7.971, 0.0, 0.0], [0.0, 7.971, 0.0], [0.0, 0.0, 61.44]], "symbols": "Te Te Te Ba Ba Te Te Te Te Te Te Ba Ba Te Te Te Te Te Te Ba Ba Te Te Te Te Te Te Ba Ba Te Te Te Te Te Te Ba Ba Te Te Te P In In P P In In P P In In P P In In P P In In P P In In P P In In P P In In P P In In P P In In P P In In P P In In P P In In P P In In P P In In P P In In P", "substrate_atoms": 40, "positions_from_the_learned_potential_A": [[1.58, 5.58, 6.92], [6.37, 2.4, 6.91], [7.96, 3.99, 8.57], [7.97, 0.02, 9.0], [3.98, 4.0, 9.0], [3.99, 0.01, 9.77], [2.31, 1.67, 11.26], [5.65, 6.31, 11.26], [1.64, 5.63, 11.3], [6.32, 2.35, 11.31], [0.0, 3.99, 12.93], [0.0, 0.0, 13.47], [3.99, 3.99, 13.47], [3.99, 0.0, 14.0], [2.38, 1.6, 15.66], [5.59, 6.37, 15.66], [1.6, 5.59, 15.7], [6.37, 2.38, 15.7], [0.0, 3.99, 17.36], [0.0, 0.0, 17.89], [3.99, 3.99, 17.89], [3.99, 0.0, 18.43], [2.38, 1.6, 20.09], [5.59, 6.37, 20.09], [1.6, 5.59, 20.12], [6.37, 2.38, 20.12], [0.0, 3.99, 21.78], [0.0, 0.0, 22.32], [3.99, 3.99, 22.32], [3.99, 0.0, 22.86], [2.33, 1.56, 24.56], [5.58, 6.31, 24.52], [1.64, 5.65, 24.66], [6.28, 2.27, 24.47], [7.94, 3.92, 26.1], [7.82, 7.97, 26.61], [4.0, 3.92, 26.55], [4.9, 1.15, 28.39], [1.99, 1.28, 29.29], [5.89, 5.28, 29.36], [6.73, 5.22, 54.53], [4.33, 1.27, 52.67], [1.16, 1.26, 52.68], [0.75, 7.24, 51.17], [4.74, 7.24, 51.18], [6.73, 3.24, 49.62], [6.73, 7.26, 49.61], [6.73, 5.25, 48.07], [6.73, 1.26, 48.07], [4.74, 1.26, 46.53], [0.75, 1.26, 46.53], [0.75, 7.24, 44.99], [4.74, 7.24, 44.99], [6.73, 3.26, 43.45], [6.73, 7.24, 43.45], [6.73, 5.25, 41.91], [6.73, 1.26, 41.91], [4.74, 1.26, 40.37], [0.75, 1.26, 40.37], [0.75, 7.24, 38.82], [4.74, 7.24, 38.82], [6.73, 3.26, 37.28], [6.73, 7.24, 37.28], [6.73, 5.25, 35.74], [6.73, 1.26, 35.74], [4.73, 1.27, 34.26], [4.73, 5.24, 34.2], [0.79, 7.18, 32.65], [4.72, 7.29, 32.69], [6.73, 3.21, 31.18], [6.72, 7.38, 31.21], [7.12, 1.29, 29.56], [2.75, 1.23, 54.53], [0.34, 5.25, 52.67], [5.15, 5.25, 52.68], [4.74, 3.26, 51.17], [0.75, 3.26, 51.18], [2.74, 7.22, 49.62], [2.74, 3.27, 49.61], [2.74, 1.26, 48.07], [2.74, 5.25, 48.07], [0.75, 5.25, 46.53], [4.74, 5.25, 46.53], [4.74, 3.26, 44.99], [0.75, 3.26, 44.99], [2.74, 7.24, 43.45], [2.74, 3.26, 43.45], [2.74, 1.26, 41.91], [2.74, 5.25, 41.91], [0.75, 5.25, 40.37], [4.74, 5.25, 40.37], [4.74, 3.26, 38.82], [0.75, 3.26, 38.82], [2.74, 7.24, 37.28], [2.74, 3.26, 37.28], [2.74, 1.26, 35.74], [2.74, 5.25, 35.74], [0.75, 5.24, 34.24], [0.76, 1.27, 34.18], [4.72, 3.2, 32.67], [0.79, 3.31, 32.63], [2.77, 7.18, 31.09], [2.77, 3.4, 31.09], [3.33, 5.29, 29.47]], "relaxed_positions_A": [[1.58, 5.58, 6.92], [6.37, 2.4, 6.91], [7.96, 3.99, 8.57], [7.97, 0.02, 9.0], [3.98, 4.0, 9.0], [3.99, 0.01, 9.77], [2.31, 1.67, 11.26], [5.65, 6.31, 11.26], [1.64, 5.63, 11.3], [6.32, 2.35, 11.31], [0.0, 3.99, 12.93], [0.0, 0.0, 13.47], [3.99, 3.99, 13.47], [3.99, 0.0, 14.0], [2.38, 1.6, 15.66], [5.59, 6.37, 15.66], [1.6, 5.59, 15.7], [6.37, 2.38, 15.7], [0.0, 3.99, 17.36], [0.0, 0.0, 17.89], [3.99, 3.99, 17.89], [3.99, 0.0, 18.43], [2.38, 1.6, 20.09], [5.59, 6.37, 20.09], [1.6, 5.59, 20.12], [6.37, 2.38, 20.12], [0.0, 3.99, 21.78], [0.0, 0.0, 22.32], [3.99, 3.99, 22.32], [3.99, 0.0, 22.86], [2.37, 1.61, 24.46], [5.58, 6.35, 24.49], [1.7, 5.61, 24.71], [6.4, 2.39, 24.5], [7.97, 3.96, 26.17], [8.11, 8.07, 26.76], [3.9, 3.71, 26.82], [4.89, 0.47, 27.67], [2.02, 1.62, 29.47], [5.59, 5.3, 29.49], [6.47, 5.34, 54.61], [4.06, 1.39, 52.75], [0.9, 1.39, 52.76], [0.49, 7.37, 51.25], [4.47, 7.37, 51.26], [6.47, 3.36, 49.7], [6.46, 7.38, 49.69], [6.47, 5.37, 48.15], [6.47, 1.39, 48.15], [4.47, 1.39, 46.61], [0.49, 1.39, 46.61], [0.49, 7.37, 45.07], [4.47, 7.37, 45.07], [6.47, 3.38, 43.53], [6.47, 7.37, 43.53], [6.47, 5.37, 41.99], [6.47, 1.39, 41.99], [4.47, 1.39, 40.45], [0.49, 1.39, 40.45], [0.49, 7.37, 38.9], [4.47, 7.37, 38.9], [6.47, 3.38, 37.36], [6.47, 7.37, 37.36], [6.47, 5.37, 35.82], [6.47, 1.39, 35.82], [4.47, 1.36, 34.32], [4.49, 5.36, 34.27], [0.6, 7.32, 32.68], [4.56, 7.39, 32.75], [6.32, 3.07, 31.13], [6.54, 7.52, 31.19], [6.59, 1.25, 29.32], [2.48, 1.36, 54.61], [0.08, 5.38, 52.75], [4.88, 5.37, 52.76], [4.47, 3.38, 51.25], [0.49, 3.38, 51.26], [2.48, 7.35, 49.7], [2.48, 3.4, 49.69], [2.48, 1.39, 48.15], [2.48, 5.37, 48.15], [0.49, 5.37, 46.61], [4.47, 5.37, 46.61], [4.47, 3.38, 45.07], [0.49, 3.38, 45.07], [2.48, 7.37, 43.53], [2.48, 3.38, 43.53], [2.48, 1.39, 41.99], [2.48, 5.37, 41.99], [0.49, 5.37, 40.45], [4.47, 5.37, 40.45], [4.47, 3.38, 38.9], [0.49, 3.38, 38.9], [2.48, 7.37, 37.36], [2.48, 3.38, 37.36], [2.48, 1.39, 35.82], [2.48, 5.37, 35.82], [0.47, 5.38, 34.29], [0.5, 1.39, 34.22], [4.44, 3.32, 32.8], [0.36, 3.43, 32.69], [2.64, 7.45, 31.12], [2.45, 3.62, 31.3], [3.06, 5.44, 29.59]], "largest_force_eV_per_A": 0.06}, "notes_on_the_results": {"warnings": ["BaTe₃'s bare levels, and so the dipole, are those of its partly filled plane, and may be far from a real surface's. So may the line-up, where the crystals hardly bond.", "Alone, the slab of InP has states deep in its gap, as a face that isn't fully reconstructed does. Its bare levels, the dipole and the work may therefore be far from a real surface's, and so may the line-up where the crystals hardly bond.", "The joined cell has rearranged, moving an atom of Te in BaTe₃ by 1.2 Å, and another search could end elsewhere.", "The crystals have begun to react or mix, and the values include that. These atoms have lost at least half of their shortest bonds to their own crystal, and are bonded to the other: 2 Te of BaTe₃ (from Te to P).", "Alone, the slab of InP has rearranged, moving an atom of P by 4.1 Å. Its bare levels are that slab's, and the work is measured against it.", "The joined cell is the search's own, and wasn't started again from the lower bare film, so it may not be the lowest. A lower one would have a higher work, and could have another line-up and dipole.", "The comparison with measurements had each search's own bare slabs and joined cell, so it doesn't test a work that is found this way."], "why_null": "Values of work_of_separation_J_per_m2 and other_endings that aren't known to be sound are left out."}, "run_times": ["structure search with the learned potential PET-MAD and D3 (104 atoms): 373 s on 16 vCPUs (AMD EPYC).", "r²SCAN+rVV10 potentials and edges of a bulk crystal in our DFT code, 2 runs (2 to 8 atoms): 6 to 13 s each on 16 vCPUs (AMD EPYC, Intel Xeon).", "HSE06 band edges of a bulk crystal in our DFT code, 2 runs (2 to 8 atoms): 19 to 32 s each on 16 vCPUs (Intel Xeon).", "r²SCAN+rVV10 relaxation of a slab in our DFT code, 5 runs (40 to 104 atoms): 43 to 814 s each on 16 vCPUs (AMD EPYC, Intel Xeon).", "r²SCAN+rVV10 single point of a slab in our DFT code, 5 runs (40 to 104 atoms): 58 to 569 s each on 16 vCPUs (AMD EPYC, Intel Xeon).", "r²SCAN+rVV10 relaxation of the film that starts from the table's slab in our DFT code (64 atoms): 96 s on 16 vCPUs (Intel Xeon).", "r²SCAN+rVV10 single point of the film that starts from the table's slab in our DFT code (64 atoms): 91 s on 16 vCPUs (Intel Xeon).", "HSE06 band edges of BaTe₃, at listed points and over the zone, in our DFT code (8 atoms): 19 s on 16 vCPUs (AMD EPYC).", "HSE06 band edges of InP, at listed points and over the zone, in our DFT code (2 atoms): 7 s on 16 vCPUs (AMD EPYC)."]}